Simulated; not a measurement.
{"material": "P6₄22 TaSi₂(10-10) on F-43m ErNiSb(100)", "family": "metals on semiconductors and insulators", "design": {"substrate": "ErNiSb", "film": "TaSi2", "fit": 1}, "method": "One abrupt interface between two stoichiometric slabs in vacuum, at 0 K, with the film strained to the substrate. Indices are on the axes of each space group's standard setting. Each crystal was relaxed beforehand in r²SCAN+rVV10 in VASP. The learned potential PET-MAD ranked its faces and endings, and with D3 chose the arrangement, and but for magnetic metals and some other magnets set the film's thinning and inner displacements and each slab's far face, which DFT holds as they are. r²SCAN+rVV10 in our DFT code (PAW, 480 eV, dipole correction) relaxed up to 6 Å on each side of the interface, and the same atoms of each slab alone, for up to three pairs of endings. The values are those of the pair with the highest work of separation less the cost of its two cuts, which is the potential's less what the bare slabs gain in DFT. Band edges are those of the unstrained bulk crystals in HSE06, plus any spin–orbit shift from r²SCAN in VASP, lined up by the atoms' potentials in each slab's middle, and followed to the interface along any field there.", "check_against_measurements": {"summary": "The barriers were compared with published measurements on 249 pairs, whatever face was measured and with a pair's two barriers related by its measured gap, and were 0.45 eV off for electrons and 0.53 for holes (root mean square), with the largest misses on wide gaps. Their differences between two substrates under one metal beat predicting none, though for electrons only narrowly without the gaps of over 5 eV, but those between two metals on one substrate didn't: they were 0.44 eV off against 0.38, though 70% of those measured at 0.2 eV or more had the right sign. The works were compared with those of 62 pairs, mostly from liquid drops on ceramics or glass and then raised by 28% (the median by which the solid metals' calculated surface energies exceed their liquids' measured surface tensions), and were 0.76 J/m² too high on average, most of all on nitrides, SiC and diamond, and their differences were worse than predicting none (1.04 against 0.54 J/m²). The dipole is unchecked. Where two metals' barriers were calculated to differ by 0.65 eV or more, the measured difference was typically a third of that, so a ranking of metals is the calculation's, and may not hold in real contacts. The 25 electron barriers that were calculated at 0.6 eV or less, with 1.5 eV or more for holes, were 0.5 eV too low on average. About a fifth of the library was added after this comparison: most of its magnets, ordered alloys and semimetals, every crystal of over 24 atoms, and those with Pr, Nd or a noble gas. Eleven electron barriers with those metals, seven of them Cr's, were then 0.77 eV off, or 0.43 without Cr on BN, which was 2.2 eV too low. Three more were stopped unfinished.", "properties": {"electron barrier": {"bar": "missed, with an error in a change of substrate of 0.63 eV, against a bar of 0.40 and 1.31 for predicting no change", "least_change_taken_as_resolved": "0.65 eV"}, "hole barrier": {"bar": "missed, with an error in a change of substrate of 0.80 eV, against a bar of 0.40 and 1.71 for predicting no change", "least_change_taken_as_resolved": "0.8 eV"}}, "failed": {"a barrier's change between two metals on one substrate": "an error of 0.44 eV, against a bar of 0.40 and 0.38 for predicting no change", "work of separation": "an error in a change of 1.04 J/m², against a bar of 0.45 and 0.54 for predicting no change"}}, "known_limit": "Against measurements of liquid metals on crystals with a gap, this method's works of separation did worse than predicting no change. They are those of ideal, clean faces, and can be many times the measured ones, above all on diamond, SiC and nitrides. Where our DFT code holds a lanthanide's 4f shell in the core, it uses pslibrary's PAW files with an added f projector. That projector was set by agreement with VASP, so a repeat in VASP isn't wholly independent.", "warnings": ["The 4f electrons of Er are held in the core, as for a trivalent atom, by pslibrary's PAW files with an added f projector that was set by agreement with VASP.", "Nothing tests how far the two crystals would react in time, or whether this interface could be grown. Other faces, endings or oxygen contents can give very different values."], "caution": "Some of these results are doubtful; see the notes after them.", "substrate": {"formula": "ErNiSb", "space_group": "F-43m", "lattice_lengths_A": [6.252, 6.252, 6.252], "face": "(100)", "cells_in_the_ending": 2, "outer_planes_before_relaxing": "Ni, Er₂Sb₂ at 1.6 Å", "on_the_relaxed_bare_face": "each element's outermost atom lies at a depth of 0.0 Å for Ni, 1.1 Å for Sb and 1.2 Å for Er", "hse06_gap_eV": 0.4, "r2scan_rvv10_gap_without_spin_orbit_coupling_eV": 0.38, "spin_orbit_coupling_included": true, "bare_ionisation_energy_eV": 3.84, "bare_electron_affinity_eV": 3.44}, "film": {"formula": "TaSi2", "space_group": "P6_422", "lattice_lengths_A": [4.767, 4.767, 6.553], "face": "(10-10)", "cells_in_the_ending": 1, "outer_planes_before_relaxing": "Ta, Si₂ at 0.7 Å, Si at 1.3 Å, Ta₂ at 2.1 Å", "on_the_relaxed_bare_face": "each element's outermost atom lies at a depth of 0.0 Å for Ta and 0.3 Å for Si", "note": "The lattice lengths are the unstrained crystal's, and the bare levels the strained film's.", "bare_work_function_eV": 3.75}, "fit": "4 cells of TaSi₂(10-10) on 6 of ErNiSb(100), with [0001] along [001], in 117.2 Å² and 252 atoms; the film is strained by −1.7% and −4.6% in the plane and +1.6% along its normal", "values": {"electron_barrier_eV": 0.12, "hole_barrier_eV": 0.28, "work_of_separation_J_per_m2": 2.78, "shortest_distance_across_A": 2.2, "interface_dipole_eV": 0.2}, "standard_errors": {"work_of_separation_J_per_m2": 0.04, "electron_barrier_eV": 0.03, "hole_barrier_eV": 0.03, "interface_dipole_eV": 0.42, "shortest_distance_across_A": 0.03}, "definitions": {"electron_barrier_eV": "The substrate's conduction edge less the Fermi level.", "hole_barrier_eV": "The Fermi level less the substrate's valence edge.", "work_of_separation_J_per_m2": "The energy to part the interface into two relaxed slabs, with the film still strained.", "shortest_distance_across_A": "The shortest distance between an atom of the substrate and one of the film.", "interface_dipole_eV": "How far joining raises the film's levels against the substrate's, from where a common vacuum level puts them.", "standard_errors": "Rough allowances for tied endings, a field in a slab, charge in r²SCAN's bands or a semimetal's gap on the k-mesh. They aren't statistical, and leave out the method's own error."}, "search": ["the learned potential PET-MAD, with D3's dispersion, relaxed 32 placings of 2 pairs of endings, and has a work of separation of 2.83 J/m² for this one", "ErNiSb(100) is made neutral by a partly filled outer plane, and ends, before relaxing and in 2 cells of its face, in Ni, Er₂Sb₂ at 1.6 Å", "TaSi₂ ends, before relaxing and in one cell of its face, in Ta, Si₂ at 0.7 Å, Si at 1.3 Å, Ta₂ at 2.1 Å", "TaSi₂ is chiral, and the search may have laid it in either hand", "the potential has no spin, and was given Y in place of Er"], "other_endings": ["in the same DFT with TaSi₂ ending in Si₂, Si at 0.7 Å, Ta₂ at 1.4 Å, Si at 2.2 Å, which ranks 0.08 J/m² behind: electron barrier 0.18 eV, hole barrier 0.21 eV, dipole +1.04 eV and work of separation 2.71 J/m², with a bare work function of 4.67 eV for TaSi₂ and Si–Ni nearest across (its joined cell's furthest atom, of Ni, moved 3.02 Å; less sure, for a field in a slab, states deep in a bare slab's gap and a rearranged joined cell)", "another pair of endings ties with the first, in this ranking or in the potential's alone, so its values could have come first"], "bonding": "shortest distance across 2.20 Å (Si–Ni, the film's atom first); contacts within 1.17 times their covalent radii and 0.7 Å of both atoms' shortest: Si–Ni 5.1 per nm² at 2.20–2.29 Å, Ta–Sb 5.1 per nm² at 2.77–3.29 Å, Si–Er 5.1 per nm² at 2.97–3.21 Å, Ta–Er 5.1 per nm² at 3.09–3.20 Å", "structure": {"cell_A": [[4.421, 4.421, 0.0], [-13.262, 13.262, 0.0], [0.0, 0.0, 50.4]], "symbols": "Ni Er Sb Er Sb Ni Ni Er Sb Er Sb Ni Ni Er Sb Er Sb Ni Ni Er Sb Er Sb Ni Ni Er Sb Er Sb Ni Ni Er Sb Er Sb Ni Ni Er Sb Er Sb Ni Ni Er Sb Er Sb Ni Ni Er Sb Er Sb Ni Ni Er Sb Er Sb Ni Ni Er Sb Er Sb Ni Ni Er Sb Er Sb Ni Ni Er Sb Er Sb Ni Ni Er Sb Er Sb Ni Ni Er Sb Er Sb Ni Ni Er Sb Er Sb Ni Ni Er Sb Er Sb Ni Ni Er Sb Er Sb Ni Ni Er Sb Er Sb Ni Ni Er Sb Er Sb Ni Ni Er Sb Er Sb Ni Ni Er Sb Er Sb Ni Ni Er Sb Er Sb Ni Ni Er Sb Er Sb Ni Si Si Si Ta Ta Si Si Si Ta Si Si Si Ta Ta Si Si Si Ta Si Si Si Ta Ta Si Si Si Ta Si Si Si Ta Ta Si Si Si Ta Si Si Si Ta Ta Si Si Si Ta Si Si Si Ta Ta Si Si Si Ta Si Si Si Ta Ta Si Si Si Ta Si Si Si Ta Ta Si Si Si Ta Si Si Si Ta Ta Si Si Si Ta Si Si Si Ta Ta Si Si Si Ta Si Si Si Ta Ta Si Si Si Ta Si Si Si Ta Ta Si Si Si Ta", "substrate_atoms": 144, "positions_from_the_learned_potential_A": [[0.0, 6.63, 6.65], [-2.3, 6.63, 7.86], [-0.0, 4.43, 7.83], [-2.13, 2.21, 7.86], [-8.84, 17.67, 7.83], [-2.21, 4.42, 9.45], [2.21, 4.42, 9.45], [-0.0, 8.84, 11.02], [-2.2, 2.21, 11.01], [-0.0, 4.43, 11.02], [-2.22, 6.63, 11.01], [-0.0, 6.63, 12.6], [-0.0, 2.21, 12.6], [2.21, 2.21, 14.16], [-0.0, 4.42, 14.16], [-2.21, 2.21, 14.16], [0.0, 0.0, 14.16], [-2.21, 4.42, 15.73], [2.21, 4.42, 15.73], [-0.0, 0.0, 17.29], [-2.21, 2.21, 17.29], [-0.0, 4.42, 17.29], [2.21, 2.21, 17.29], [-0.0, 6.63, 18.85], [-0.0, 2.21, 18.85], [-2.21, 6.63, 20.41], [0.0, 4.42, 20.41], [-2.21, 2.21, 20.41], [-4.42, 4.42, 20.41], [-2.21, 4.42, 21.98], [2.21, 4.42, 21.98], [-0.0, 0.0, 23.54], [-2.21, 2.21, 23.54], [-0.0, 4.42, 23.54], [2.21, 2.21, 23.54], [0.0, 6.63, 25.1], [0.0, 2.21, 25.1], [-11.08, 15.42, 26.67], [-0.04, 4.39, 26.71], [2.18, 6.59, 26.64], [4.38, 4.38, 26.65], [-2.25, 4.34, 28.27], [2.11, 4.31, 28.21], [-8.87, 17.47, 29.73], [2.32, 6.41, 29.66], [-0.13, 4.42, 29.96], [-2.37, 6.7, 29.87], [-0.1, 1.89, 31.45], [-4.42, 11.05, 6.65], [-6.72, 11.06, 7.86], [-4.42, 8.85, 7.83], [-6.55, 6.63, 7.86], [-0.0, 8.83, 7.83], [-6.63, 8.84, 9.45], [-2.21, 8.84, 9.45], [-4.42, 13.26, 11.02], [-6.63, 6.63, 11.01], [-4.42, 8.85, 11.02], [-6.64, 11.05, 11.01], [-4.42, 11.05, 12.6], [-4.42, 6.63, 12.6], [-2.21, 6.63, 14.16], [-4.42, 8.84, 14.16], [-6.63, 6.63, 14.16], [-4.42, 4.42, 14.16], [-6.63, 8.84, 15.73], [-2.21, 8.84, 15.73], [-0.0, 8.84, 17.29], [-6.63, 6.63, 17.29], [-4.42, 8.84, 17.29], [-2.21, 6.63, 17.29], [-4.42, 11.05, 18.85], [-4.42, 6.63, 18.85], [-6.63, 11.05, 20.41], [-4.42, 8.84, 20.41], [-6.63, 6.63, 20.41], [-8.84, 8.84, 20.41], [-6.63, 8.84, 21.98], [-2.21, 8.84, 21.98], [-0.0, 8.84, 23.54], [-6.63, 6.63, 23.54], [-4.42, 8.84, 23.54], [-2.21, 6.63, 23.54], [-4.42, 11.05, 25.1], [-4.42, 6.63, 25.1], [-2.24, 6.61, 26.72], [-4.38, 8.87, 26.79], [-6.61, 6.65, 26.72], [-0.04, 8.81, 26.79], [-6.59, 8.92, 28.27], [-2.21, 8.84, 28.39], [0.18, 8.54, 30.17], [-6.48, 6.55, 29.88], [-4.61, 9.13, 30.17], [-6.75, 11.26, 29.66], [-4.42, 6.62, 31.58], [-8.84, 15.47, 6.65], [2.12, 2.21, 7.86], [-8.84, 13.28, 7.83], [-10.97, 11.05, 7.86], [-4.42, 13.25, 7.83], [-11.05, 13.26, 9.45], [-6.63, 13.26, 9.45], [-8.84, 17.68, 11.02], [-11.05, 11.05, 11.01], [-8.84, 13.27, 11.02], [2.2, 2.21, 11.01], [-8.84, 15.47, 12.6], [-8.84, 11.05, 12.6], [-6.63, 11.05, 14.16], [-8.84, 13.26, 14.16], [-11.05, 11.05, 14.16], [-8.84, 8.84, 14.16], [-11.05, 13.26, 15.73], [-6.63, 13.26, 15.73], [-8.84, 8.84, 17.29], [-11.05, 11.05, 17.29], [-8.84, 13.26, 17.29], [-6.63, 11.05, 17.29], [-8.84, 15.47, 18.85], [-8.84, 11.05, 18.85], [2.21, 2.21, 20.41], [-8.84, 13.26, 20.41], [-11.05, 11.05, 20.41], [0.0, 0.0, 20.41], [-11.05, 13.26, 21.98], [-6.63, 13.26, 21.98], [-8.84, 8.84, 23.54], [-11.05, 11.05, 23.54], [-8.84, 13.26, 23.54], [-6.63, 11.05, 23.54], [-8.84, 15.47, 25.1], [-8.84, 11.05, 25.1], [-6.6, 11.08, 26.64], [-8.81, 13.29, 26.65], [-11.03, 11.09, 26.67], [-8.81, 8.87, 26.71], [-11.05, 13.26, 28.24], [-6.53, 13.36, 28.21], [-8.72, 8.83, 29.96], [-10.94, 11.09, 29.89], [-8.82, 13.46, 29.73], [2.09, 2.16, 29.89], [-8.75, 11.36, 31.45], [-6.29, 6.71, 43.75], [-5.86, 9.86, 43.74], [-2.22, 8.84, 43.26], [-7.68, 8.46, 42.46], [-4.49, 8.1, 42.45], [-3.87, 10.49, 41.91], [-6.1, 9.79, 41.03], [-6.07, 6.77, 41.03], [-5.53, 12.15, 40.39], [-7.63, 8.34, 39.74], [-4.53, 8.22, 39.73], [-3.87, 10.49, 39.1], [-5.98, 6.72, 38.32], [-6.18, 9.84, 38.32], [-5.55, 12.14, 37.58], [-4.48, 8.13, 36.89], [-7.7, 8.39, 36.93], [-3.9, 10.47, 36.25], [-5.97, 6.68, 35.59], [-6.23, 9.79, 35.55], [-2.21, 8.83, 34.92], [-7.76, 8.25, 34.27], [-4.5, 8.17, 34.17], [-4.05, 10.44, 33.09], [-6.39, 9.54, 32.7], [-6.16, 6.71, 32.96], [-5.93, 11.92, 32.24], [-2.98, 3.39, 43.75], [-2.54, 6.54, 43.74], [1.1, 5.52, 43.26], [-4.36, 5.14, 42.46], [-1.17, 4.79, 42.45], [-0.56, 7.18, 41.91], [-2.78, 6.47, 41.03], [-2.75, 3.46, 41.03], [-2.21, 8.83, 40.39], [-4.31, 5.03, 39.74], [-1.22, 4.9, 39.73], [-0.55, 7.18, 39.1], [-2.67, 3.41, 38.32], [-2.86, 6.52, 38.32], [-2.21, 8.83, 37.57], [-1.14, 4.86, 36.93], [-4.37, 5.12, 36.89], [-0.52, 7.2, 36.25], [-2.61, 3.45, 35.55], [-2.87, 6.57, 35.59], [1.22, 5.6, 34.97], [-4.35, 5.08, 34.17], [-1.09, 4.99, 34.26], [-0.38, 7.23, 33.09], [-2.68, 6.53, 32.95], [-2.46, 3.7, 32.7], [-2.21, 8.83, 32.15], [-12.92, 13.34, 43.75], [0.77, 3.22, 43.74], [-8.85, 15.47, 43.26], [-1.04, 1.82, 42.46], [-11.12, 14.73, 42.45], [2.76, 3.86, 41.91], [0.53, 3.16, 41.03], [-12.7, 13.4, 41.03], [1.1, 5.52, 40.39], [-1.0, 1.71, 39.74], [-11.16, 14.85, 39.73], [2.76, 3.86, 39.1], [-12.61, 13.35, 38.32], [0.45, 3.21, 38.32], [1.13, 5.53, 37.58], [-11.11, 14.79, 36.88], [-1.03, 1.81, 36.88], [2.8, 3.88, 36.26], [-12.57, 13.31, 35.54], [0.48, 3.32, 35.59], [-8.84, 15.46, 34.94], [-0.92, 1.84, 34.15], [-11.14, 14.84, 34.17], [2.87, 3.87, 33.39], [0.53, 3.53, 32.78], [-12.55, 13.35, 32.63], [1.51, 5.75, 32.24], [-9.61, 10.02, 43.75], [-9.18, 13.17, 43.74], [-5.53, 12.15, 43.26], [-10.99, 11.77, 42.46], [-7.8, 11.42, 42.45], [-7.19, 13.81, 41.91], [-9.41, 13.1, 41.03], [-9.39, 10.09, 41.03], [-8.84, 15.46, 40.39], [-10.94, 11.66, 39.74], [-7.85, 11.53, 39.73], [-7.18, 13.81, 39.1], [-9.3, 10.04, 38.32], [-9.5, 13.15, 38.32], [-8.84, 15.47, 37.58], [-7.82, 11.44, 36.88], [-11.0, 11.72, 36.88], [-7.22, 13.79, 36.26], [-9.32, 9.93, 35.59], [-9.54, 13.19, 35.55], [-5.64, 12.07, 34.96], [-10.96, 11.67, 34.17], [-7.92, 11.41, 34.15], [-7.3, 13.79, 33.39], [-9.56, 13.16, 32.63], [-9.38, 9.72, 32.78], [-8.85, 15.47, 32.21]], "relaxed_positions_A": [[0.0, 6.63, 6.65], [-2.3, 6.63, 7.86], [-0.0, 4.43, 7.83], [-2.13, 2.21, 7.86], [-8.84, 17.67, 7.83], [-2.21, 4.42, 9.45], [2.21, 4.42, 9.45], [-0.0, 8.84, 11.02], [-2.2, 2.21, 11.01], [-0.0, 4.43, 11.02], [-2.22, 6.63, 11.01], [0.0, 6.63, 12.6], [0.0, 2.21, 12.6], [2.21, 2.21, 14.16], [0.0, 4.42, 14.16], [-2.21, 2.21, 14.16], [0.0, 0.0, 14.16], [-2.21, 4.42, 15.73], [2.21, 4.42, 15.73], [0.0, 0.0, 17.29], [-2.21, 2.21, 17.29], [0.0, 4.42, 17.29], [2.21, 2.21, 17.29], [0.0, 6.63, 18.85], [0.0, 2.21, 18.85], [-2.21, 6.63, 20.41], [0.0, 4.42, 20.41], [-2.21, 2.21, 20.41], [-4.42, 4.42, 20.41], [-2.21, 4.42, 21.98], [2.21, 4.42, 21.98], [0.0, 0.0, 23.54], [-2.21, 2.21, 23.54], [0.0, 4.42, 23.54], [2.21, 2.21, 23.54], [0.0, 6.63, 25.1], [0.0, 2.21, 25.1], [-11.07, 15.44, 26.65], [-0.03, 4.4, 26.69], [2.19, 6.6, 26.62], [4.4, 4.39, 26.62], [-2.24, 4.33, 28.24], [2.14, 4.33, 28.17], [-8.85, 17.49, 29.68], [2.34, 6.44, 29.63], [-0.11, 4.43, 29.93], [-2.35, 6.68, 29.81], [0.02, 1.91, 31.33], [-4.42, 11.05, 6.65], [-6.72, 11.06, 7.86], [-4.42, 8.85, 7.83], [-6.55, 6.63, 7.86], [-0.0, 8.83, 7.83], [-6.63, 8.84, 9.45], [-2.21, 8.84, 9.45], [-4.42, 13.26, 11.02], [-6.63, 6.63, 11.01], [-4.42, 8.85, 11.02], [-6.64, 11.05, 11.01], [-4.42, 11.05, 12.6], [-4.42, 6.63, 12.6], [-2.21, 6.63, 14.16], [-4.42, 8.84, 14.16], [-6.63, 6.63, 14.16], [-4.42, 4.42, 14.16], [-6.63, 8.84, 15.73], [-2.21, 8.84, 15.73], [0.0, 8.84, 17.29], [-6.63, 6.63, 17.29], [-4.42, 8.84, 17.29], [-2.21, 6.63, 17.29], [-4.42, 11.05, 18.85], [-4.42, 6.63, 18.85], [-6.63, 11.05, 20.41], [-4.42, 8.84, 20.41], [-6.63, 6.63, 20.41], [-8.84, 8.84, 20.41], [-6.63, 8.84, 21.98], [-2.21, 8.84, 21.98], [0.0, 8.84, 23.54], [-6.63, 6.63, 23.54], [-4.42, 8.84, 23.54], [-2.21, 6.63, 23.54], [-4.42, 11.05, 25.1], [-4.42, 6.63, 25.1], [-2.23, 6.62, 26.7], [-4.4, 8.87, 26.76], [-6.61, 6.64, 26.7], [-0.02, 8.81, 26.76], [-6.6, 8.93, 28.24], [-2.21, 8.84, 28.35], [0.18, 8.56, 30.1], [-6.5, 6.57, 29.81], [-4.61, 9.11, 30.1], [-6.76, 11.24, 29.62], [-4.42, 6.63, 31.47], [-8.84, 15.47, 6.65], [2.12, 2.21, 7.86], [-8.84, 13.28, 7.83], [-10.97, 11.05, 7.86], [-4.42, 13.25, 7.83], [-11.05, 13.26, 9.45], [-6.63, 13.26, 9.45], [-8.84, 17.68, 11.02], [-11.05, 11.05, 11.01], [-8.84, 13.27, 11.02], [2.2, 2.21, 11.01], [-8.84, 15.47, 12.6], [-8.84, 11.05, 12.6], [-6.63, 11.05, 14.16], [-8.84, 13.26, 14.16], [-11.05, 11.05, 14.16], [-8.84, 8.84, 14.16], [-11.05, 13.26, 15.73], [-6.63, 13.26, 15.73], [-8.84, 8.84, 17.29], [-11.05, 11.05, 17.29], [-8.84, 13.26, 17.29], [-6.63, 11.05, 17.29], [-8.84, 15.47, 18.85], [-8.84, 11.05, 18.85], [2.21, 2.21, 20.41], [-8.84, 13.26, 20.41], [-11.05, 11.05, 20.41], [0.0, 0.0, 20.41], [-11.05, 13.26, 21.98], [-6.63, 13.26, 21.98], [-8.84, 8.84, 23.54], [-11.05, 11.05, 23.54], [-8.84, 13.26, 23.54], [-6.63, 11.05, 23.54], [-8.84, 15.47, 25.1], [-8.84, 11.05, 25.1], [-6.61, 11.08, 26.62], [-8.82, 13.29, 26.62], [-11.03, 11.08, 26.65], [-8.81, 8.86, 26.69], [-11.05, 13.26, 28.19], [-6.56, 13.35, 28.17], [-8.73, 8.82, 29.93], [-10.96, 11.08, 29.81], [-8.83, 13.45, 29.68], [2.11, 2.18, 29.81], [-8.86, 11.35, 31.33], [-6.29, 6.71, 43.76], [-5.86, 9.86, 43.75], [-2.22, 8.84, 43.27], [-7.68, 8.46, 42.47], [-4.49, 8.1, 42.46], [-3.87, 10.49, 41.92], [-6.1, 9.79, 41.04], [-6.07, 6.78, 41.04], [-5.53, 12.15, 40.39], [-7.63, 8.34, 39.74], [-4.53, 8.22, 39.74], [-3.87, 10.49, 39.11], [-5.98, 6.72, 38.33], [-6.18, 9.84, 38.33], [-5.55, 12.14, 37.55], [-4.48, 8.12, 36.86], [-7.7, 8.4, 36.9], [-3.9, 10.47, 36.25], [-5.98, 6.68, 35.55], [-6.23, 9.79, 35.53], [-2.21, 8.84, 34.92], [-7.77, 8.25, 34.21], [-4.48, 8.15, 34.1], [-4.05, 10.43, 32.97], [-6.37, 9.51, 32.65], [-6.16, 6.76, 32.84], [-5.95, 11.9, 32.19], [-2.98, 3.4, 43.76], [-2.54, 6.54, 43.75], [1.1, 5.52, 43.27], [-4.36, 5.14, 42.47], [-1.17, 4.79, 42.46], [-0.56, 7.18, 41.92], [-2.78, 6.47, 41.04], [-2.75, 3.46, 41.04], [-2.21, 8.83, 40.39], [-4.31, 5.03, 39.74], [-1.22, 4.91, 39.74], [-0.55, 7.18, 39.11], [-2.67, 3.41, 38.33], [-2.87, 6.53, 38.33], [-2.21, 8.84, 37.53], [-1.14, 4.85, 36.9], [-4.37, 5.13, 36.86], [-0.52, 7.2, 36.25], [-2.61, 3.46, 35.53], [-2.87, 6.58, 35.55], [1.21, 5.62, 34.95], [-4.37, 5.1, 34.1], [-1.08, 5.01, 34.21], [-0.38, 7.24, 32.97], [-2.68, 6.49, 32.84], [-2.48, 3.74, 32.65], [-2.21, 8.84, 32.07], [-12.92, 13.34, 43.76], [0.77, 3.23, 43.75], [-8.85, 15.47, 43.27], [-1.04, 1.83, 42.47], [-11.12, 14.73, 42.46], [2.76, 3.86, 41.92], [0.53, 3.16, 41.04], [-12.7, 13.41, 41.04], [1.1, 5.52, 40.39], [-1.0, 1.71, 39.74], [-11.16, 14.85, 39.74], [2.76, 3.86, 39.11], [-12.61, 13.36, 38.33], [0.45, 3.21, 38.33], [1.13, 5.53, 37.55], [-11.11, 14.79, 36.86], [-1.04, 1.83, 36.85], [2.8, 3.89, 36.25], [-12.56, 13.31, 35.54], [0.47, 3.33, 35.57], [-8.84, 15.47, 34.94], [-0.92, 1.86, 34.09], [-11.15, 14.83, 34.1], [2.86, 3.88, 33.38], [0.53, 3.55, 32.7], [-12.57, 13.35, 32.55], [1.53, 5.77, 32.19], [-9.61, 10.03, 43.76], [-9.18, 13.17, 43.75], [-5.53, 12.15, 43.27], [-10.99, 11.77, 42.47], [-7.8, 11.42, 42.46], [-7.19, 13.81, 41.92], [-9.41, 13.1, 41.04], [-9.39, 10.09, 41.04], [-8.84, 15.47, 40.39], [-10.94, 11.66, 39.74], [-7.85, 11.54, 39.74], [-7.18, 13.81, 39.11], [-9.3, 10.04, 38.33], [-9.5, 13.16, 38.33], [-8.84, 15.47, 37.55], [-7.81, 11.42, 36.85], [-11.0, 11.73, 36.86], [-7.23, 13.79, 36.25], [-9.31, 9.92, 35.57], [-9.55, 13.2, 35.54], [-5.64, 12.06, 34.95], [-10.96, 11.68, 34.1], [-7.93, 11.39, 34.08], [-7.29, 13.8, 33.37], [-9.54, 13.16, 32.55], [-9.37, 9.71, 32.7], [-8.84, 15.47, 32.16]], "largest_force_eV_per_A": 0.04}, "notes_on_the_results": {"warnings": ["Alone, the slab of ErNiSb has states deep in its gap, as a face that isn't fully reconstructed does. Its bare levels, the dipole and the work may therefore be far from a real surface's, and so may the line-up where the crystals hardly bond."]}, "run_times": ["structure search with the learned potential PET-MAD and D3 (252 atoms): 635 s on 16 vCPUs (AMD EPYC).", "r²SCAN+rVV10 potentials and edges of a bulk crystal in our DFT code (3 atoms): 5 s on 16 vCPUs (AMD EPYC).", "HSE06 band edges of a bulk crystal in our DFT code (3 atoms): 26 s on 16 vCPUs (AMD EPYC).", "r²SCAN+rVV10 relaxation of a slab in our DFT code, 2 runs (252 atoms): 812 to 1,208 s each on 60 vCPUs (AMD EPYC, Intel Xeon).", "r²SCAN+rVV10 single point of a slab in our DFT code, 2 runs (252 atoms): 758 to 774 s each on 60 vCPUs (Intel Xeon).", "r²SCAN+rVV10 relaxation of a slab in our DFT code, 3 runs (108 to 144 atoms): 308 to 785 s each on 16 vCPUs (Intel Xeon).", "r²SCAN+rVV10 single point of a slab in our DFT code, 3 runs (108 to 144 atoms): 109 to 306 s each on 16 vCPUs (Intel Xeon)."]}